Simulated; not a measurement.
{"material": "amorphous Si₁₃Ga₈Se₅₀.₆Te₂₈.₄", "family": "chalcogenide glasses", "design": {"Ge": 0, "As": 0, "Sb": 0, "Si": 13, "Ga": 8, "chalcogens": {"Se": 64, "Te": 36}}, "nominal_atomic_percent": {"Si": 13, "Ga": 8, "Se": 50.56, "Te": 28.44}, "method": "One small cell of this glass, which a learned potential quenched from the melt. r²SCAN-D3 in the DFT code relaxed the atoms without spin, in a cell whose volume the potential had set, and HSE06 was run on the result. A gap lies between a cell's highest filled and lowest empty levels at Γ. The gap without tail states leaves about four orbitals per hundred atoms out of each band. The formation energy is from the elements' crystals, with no correction. The quench is many orders of magnitude faster than any real melt's, and the glass has no hydrogen or pores, so a deposited film may be denser or lighter. This composition may crystallise or unmix when it is really melted. In tests r²SCAN-D3 lowered the potential's resting cells by 20 to 75 meV/atom, so the potential's structures are approximate.", "check_against_measurements": "None of these values has been checked against measurements.", "atoms_in_the_cell": {"Ga": 6, "Se": 39, "Si": 10, "Te": 22}, "shows_crystalline_order": false, "formation_energy_ev_per_atom": -0.228, "r2scan_gap_ev": 0.393, "r2scan_gap_without_tail_states_ev": 1.307, "hse06_gap_ev": 0.605, "hse06_gap_without_tail_states_ev": 1.737, "relaxation": {"converged": true, "steps": 23, "energy_change_ev": -1.891, "largest_force_left_ev_per_angstrom": 0.045}, "structure_from_the_learned_potential": {"cubic_cell_side_angstrom": 13.589, "positions_angstrom": {"Ga": [[5.673, 6.668, 9.441], [1.657, 6.272, 5.929], [5.579, 6.021, 13.101], [11.313, 7.992, 7.734], [3.636, 6.26, 2.519], [2.411, 8.786, 4.408]], "Se": [[6.775, 8.011, 7.732], [7.147, 5.541, 1.316], [7.002, 6.986, 11.455], [2.513, 12.207, 6.57], [1.528, 8.544, 6.587], [4.18, 3.939, 2.865], [11.954, 3.776, 9.749], [3.384, 10.825, 13.113], [11.002, 10.377, 7.58], [6.356, 12.952, 8.928], [3.965, 5.665, 6.298], [0.208, 4.457, 6.44], [1.93, 10.706, 3.083], [10.323, 3.787, 6.898], [8.37, 0.218, 8.069], [3.622, 2.054, 7.054], [6.905, 1.709, 1.585], [0.389, 7.997, 0.596], [4.965, 3.687, 12.796], [11.264, 4.286, 3.567], [4.807, 7.843, 4.068], [1.381, 6.702, 3.449], [5.76, 0.719, 4.997], [5.961, 4.352, 8.876], [12.898, 12.632, 5.166], [9.611, 6.795, 8.953], [11.637, 10.986, 1.871], [6.881, 12.336, 13.38], [11.48, 7.293, 5.455], [13.107, 7.283, 9.219], [11.152, 5.995, 12.307], [2.244, 4.122, 9.515], [7.487, 4.01, 4.543], [9.448, 1.078, 4.27], [3.68, 7.204, 0.321], [8.313, 10.393, 10.509], [11.168, 2.236, 13.112], [0.056, 1.279, 8.113], [0.81, 4.104, 12.476]], "Si": [[5.818, 3.724, 1.308], [12.161, 3.971, 11.999], [11.423, 5.989, 10.025], [1.488, 12.392, 4.527], [9.628, 3.288, 4.801], [11.773, 5.066, 5.664], [2.159, 1.949, 8.785], [3.914, 4.128, 7.946], [0.379, 12.782, 7.187], [7.349, 1.858, 3.824]], "Te": [[8.589, 8.821, 3.792], [4.541, 12.74, 0.732], [0.302, 9.188, 11.929], [6.244, 12.036, 3.869], [0.433, 3.97, 1.405], [9.991, 0.117, 10.053], [10.491, 9.689, 11.681], [5.543, 1.141, 10.607], [6.28, 9.073, 2.267], [5.089, 9.834, 7.285], [8.987, 2.059, 11.686], [3.956, 10.072, 9.808], [6.819, 9.892, 12.515], [2.861, 0.398, 10.644], [0.964, 11.675, 12.969], [11.69, 8.457, 1.664], [13.049, 11.149, 8.891], [0.198, 1.221, 1.571], [8.346, 11.019, 5.403], [3.233, 7.433, 9.992], [2.308, 0.863, 3.303], [10.852, 11.97, 13.199]]}}, "structure_relaxed_by_dft": {"cubic_cell_side_angstrom": 13.589, "positions_angstrom": {"Ga": [[5.878, 6.658, 9.122], [1.468, 6.148, 5.764], [5.572, 5.977, 12.953], [11.458, 8.135, 8.105], [3.635, 6.12, 2.33], [2.564, 8.609, 4.328]], "Se": [[7.014, 7.788, 7.324], [7.199, 5.33, 1.041], [6.986, 6.946, 11.273], [2.731, 12.086, 6.777], [1.572, 8.435, 6.451], [4.073, 3.791, 2.651], [12.211, 3.79, 9.87], [3.354, 11.314, 13.044], [10.975, 10.523, 8.002], [6.097, 13.005, 9.268], [3.745, 5.347, 5.981], [13.392, 4.518, 6.176], [2.572, 10.687, 3.15], [9.929, 4.189, 6.899], [7.875, 0.488, 8.126], [3.947, 1.839, 7.193], [6.981, 1.692, 1.434], [0.52, 8.251, 0.751], [4.653, 3.686, 12.672], [10.507, 5.006, 3.558], [4.896, 7.527, 4.009], [1.455, 6.664, 3.284], [5.799, 0.425, 4.876], [6.092, 4.344, 8.636], [13.159, 11.984, 5.304], [9.86, 6.843, 9.371], [11.455, 10.956, 2.042], [7.255, 12.083, 13.306], [11.383, 7.709, 5.746], [13.349, 7.377, 9.44], [11.49, 5.861, 12.585], [2.23, 4.117, 9.24], [7.0, 3.854, 4.597], [9.442, 1.36, 4.218], [3.786, 7.28, 0.247], [8.582, 10.32, 10.467], [10.542, 2.251, 13.037], [0.226, 1.281, 7.752], [0.555, 3.094, 12.921]], "Si": [[5.728, 3.632, 1.115], [12.104, 3.707, 12.139], [11.734, 6.009, 10.3], [1.781, 12.163, 4.671], [9.25, 3.591, 4.832], [11.405, 5.461, 5.649], [2.236, 1.901, 8.652], [4.02, 4.039, 7.78], [0.549, 12.632, 7.274], [7.236, 1.769, 3.723]], "Te": [[8.575, 8.589, 3.729], [4.95, 12.965, 0.392], [0.418, 9.473, 12.097], [5.906, 11.659, 3.732], [13.458, 3.587, 1.761], [9.772, 0.646, 9.748], [10.779, 9.608, 11.709], [5.304, 1.226, 11.01], [6.267, 8.848, 2.252], [6.439, 10.213, 7.66], [8.7, 2.673, 11.345], [4.541, 10.053, 9.733], [6.802, 9.66, 12.142], [2.663, 0.45, 10.687], [0.522, 12.056, 13.107], [11.708, 8.53, 1.649], [12.969, 11.496, 9.232], [13.07, 1.181, 2.914], [8.471, 11.169, 4.813], [3.461, 7.633, 9.494], [2.203, 0.775, 3.526], [11.068, 11.963, 13.155]]}}, "run_times": ["a learned potential's quench at 0.5 K/ps in LAMMPS, 4 melts to a run, 4 runs (400 to 401 atoms): 8,144 to 8,285 s each on 4 vCPUs (AMD EPYC).", "a learned potential's quench of 6 small cells in LAMMPS (77 atoms): 256 s on 4 vCPUs (AMD EPYC).", "r²SCAN-D3 relaxation, 6 runs (77 atoms): 196 to 443 s each on 16 vCPUs (AMD EPYC).", "r²SCAN-D3 single point, 6 runs (77 atoms): 10 to 34 s each on 16 vCPUs (AMD EPYC, Intel Xeon).", "HSE06 single point, 6 runs (77 atoms): 30 to 48 s each on 16 vCPUs (AMD EPYC)."]}